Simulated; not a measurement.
{"formula": "WRu2Ir", "space_group": "Cmcm", "property": "Bader charges", "method": {"name": "r²SCAN, with Bader's analysis of the density", "program": "our DFT code", "known_error": "In our tests on over 100 crystals, our DFT code's and VASP's mean charges of an element differed by 0.01 e in the median, and by about 0.3 e at most, in perchlorates, where our DFT code's match a calculation with all the electrons."}, "notes": ["A Bader charge is not an oxidation state: in a salt it's usually smaller, and in an alloy it also counts how the atoms share the space.", "Our own script averages the atoms' charges, and gives any maximum of the density on a bond between two like atoms of a non-metal or metalloid to those atoms.", "Electrons between the atoms, as in an electride, count as an atom's unless the density has a maximum there.", "The values leave out spin–orbit coupling."], "caution": "The crystal's structure or ground state is in some doubt; see the notes after the results.", "values": {"mean_charges_e": {"W": 1.07, "Ru": -0.15, "Ir": -0.77}, "mean_basin_volumes_Å3": {"W": 12.7, "Ru": 13.8, "Ir": 16.3}}, "structure": {"cell": {"a": 5.489, "b": 9.465, "c": 4.357}, "sites": [["W", "4c", 0, 0.1644, 0.25], ["Ru", "8g", 0.2488, 0.9183, 0.25], ["Ir", "4c", 0, 0.6662, 0.25]], "relaxed_in": "r²SCAN", "starting_structure": "a guess, made by putting other elements into another crystal's structure, and relaxing or resizing it with learned potentials"}, "ground_state": {"method": "r²SCAN", "program": "our DFT code", "energy_above_hull_meV_per_atom": 0, "magnetic_order": "none"}, "notes_on_the_results": {"notes": ["The remaining notes are on the crystal's structure and ground state.", "Learned potentials relaxed some other structures of this formula and put them higher, and DFT didn't calculate them, so one may still be lower."]}, "run_times": {"this_property": ["Our DFT code, r²SCAN single point with Bader charges (8 atoms, 864 k-points): 32 s on 4 vCPUs (AMD EPYC)."]}}